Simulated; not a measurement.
{"material": "amorphous Ge₂₂Se₆₂.₄Te₁₅.₆", "family": "chalcogenide glasses", "design": {"Ge": 22, "As": 0, "Sb": 0, "Si": 0, "Ga": 0, "chalcogens": {"Se": 80, "Te": 20}}, "nominal_atomic_percent": {"Ge": 22, "Se": 62.4, "Te": 15.6}, "method": "One small cell of this glass, which a learned potential quenched from the melt. r²SCAN-D3 in the DFT code relaxed the atoms without spin, in a cell whose volume the potential had set, and HSE06 was run on the result. A gap lies between a cell's highest filled and lowest empty levels at Γ. The gap without tail states leaves about four orbitals per hundred atoms out of each band. The formation energy is from the elements' crystals, with no correction. The quench is many orders of magnitude faster than any real melt's, and the glass has no hydrogen or pores, so a deposited film may be denser or lighter. This composition may crystallise or unmix when it is really melted. In tests r²SCAN-D3 lowered the potential's resting cells by 20 to 75 meV/atom, so the potential's structures are approximate.", "check_against_measurements": "None of these values has been checked against measurements.", "atoms_in_the_cell": {"Ge": 18, "Se": 51, "Te": 13}, "shows_crystalline_order": false, "formation_energy_ev_per_atom": -0.087, "r2scan_gap_ev": 0.526, "r2scan_gap_without_tail_states_ev": 1.372, "hse06_gap_ev": 0.707, "hse06_gap_without_tail_states_ev": 1.898, "relaxation": {"converged": true, "steps": 30, "energy_change_ev": -2.153, "largest_force_left_ev_per_angstrom": 0.038}, "structure_from_the_learned_potential": {"cubic_cell_side_angstrom": 13.975, "positions_angstrom": {"Ge": [[8.306, 4.07, 5.538], [13.041, 2.526, 1.099], [0.217, 12.279, 10.945], [5.104, 8.563, 11.189], [12.006, 5.378, 13.918], [1.157, 4.118, 5.358], [8.461, 1.154, 12.553], [4.328, 4.939, 10.655], [9.086, 7.485, 6.168], [2.542, 10.235, 11.091], [3.198, 11.267, 5.789], [5.723, 2.428, 13.167], [2.263, 5.752, 8.129], [6.625, 3.748, 2.497], [1.783, 4.066, 1.78], [8.581, 9.811, 3.658], [11.355, 11.599, 9.05], [10.962, 13.366, 12.11]], "Se": [[8.439, 5.577, 7.363], [3.776, 12.325, 3.729], [6.197, 11.523, 7.845], [8.913, 1.952, 6.47], [4.128, 12.592, 7.539], [6.2, 11.217, 1.001], [12.411, 10.24, 0.435], [13.743, 8.404, 0.92], [9.729, 4.534, 3.675], [3.672, 9.087, 9.353], [2.912, 5.756, 0.535], [4.469, 6.27, 7.37], [6.339, 11.813, 10.191], [7.38, 7.988, 4.599], [9.74, 13.243, 3.818], [4.078, 9.109, 5.585], [13.2, 6.895, 12.541], [12.333, 0.978, 2.584], [13.263, 13.751, 12.57], [6.661, 5.871, 1.41], [9.947, 6.344, 0.629], [1.821, 3.519, 7.532], [5.012, 2.335, 1.469], [6.303, 0.214, 12.482], [0.204, 9.888, 11.171], [6.061, 3.933, 4.798], [13.04, 2.984, 5.132], [9.765, 13.899, 0.132], [11.712, 3.133, 13.172], [11.563, 9.412, 8.11], [1.321, 2.186, 0.404], [3.806, 2.974, 11.882], [13.33, 12.89, 8.818], [9.225, 9.126, 7.897], [8.793, 2.781, 2.36], [3.716, 9.369, 12.947], [7.839, 3.448, 12.769], [10.61, 2.577, 7.979], [5.314, 4.395, 8.539], [10.612, 11.178, 11.276], [9.818, 12.809, 7.705], [0.71, 7.277, 7.215], [2.563, 12.605, 10.997], [1.036, 6.494, 4.997], [2.151, 5.904, 10.485], [10.935, 9.677, 4.04], [9.83, 0.888, 10.647], [9.889, 5.777, 10.731], [7.17, 9.746, 11.001], [2.763, 3.304, 3.805], [5.885, 6.372, 11.71]], "Te": [[11.43, 13.118, 5.761], [9.394, 7.618, 12.456], [0.624, 11.125, 5.977], [7.705, 12.027, 4.709], [4.814, 10.089, 3.072], [11.931, 4.481, 6.897], [0.559, 9.782, 3.533], [12.375, 5.923, 10.242], [13.295, 5.027, 2.24], [11.285, 7.275, 4.825], [13.441, 11.903, 2.101], [8.294, 9.866, 1.049], [4.436, 6.641, 2.349]]}}, "structure_relaxed_by_dft": {"cubic_cell_side_angstrom": 13.975, "positions_angstrom": {"Ge": [[8.097, 4.136, 5.778], [12.82, 2.064, 1.17], [0.014, 12.361, 10.709], [4.989, 8.753, 11.105], [11.928, 5.072, 0.163], [1.282, 3.826, 5.604], [8.004, 0.946, 12.343], [4.516, 5.076, 11.066], [9.183, 7.646, 5.842], [2.322, 10.343, 11.093], [3.518, 11.287, 5.969], [5.549, 2.359, 13.49], [2.671, 5.645, 8.244], [6.462, 3.377, 2.737], [1.415, 3.925, 1.966], [8.473, 9.696, 3.202], [11.439, 11.814, 8.339], [10.569, 13.301, 11.59]], "Se": [[8.454, 5.941, 7.28], [3.852, 12.54, 3.904], [6.198, 12.664, 8.108], [8.548, 2.251, 7.105], [3.912, 12.898, 7.687], [6.021, 11.694, 0.912], [13.676, 11.165, 0.599], [0.5, 9.012, 0.747], [9.528, 4.324, 3.876], [3.524, 9.318, 9.308], [2.348, 6.019, 1.246], [4.986, 6.089, 7.859], [6.369, 11.973, 10.342], [7.54, 7.747, 4.16], [9.536, 12.964, 3.372], [4.92, 9.475, 5.767], [13.501, 6.17, 12.731], [12.265, 0.095, 2.139], [12.804, 13.82, 12.163], [6.291, 5.407, 1.464], [9.942, 6.381, 0.375], [2.265, 3.368, 7.666], [5.116, 1.682, 1.76], [5.713, 0.37, 12.218], [13.944, 9.992, 10.982], [5.872, 3.76, 5.018], [13.153, 2.717, 5.547], [9.289, 13.352, 13.583], [11.336, 2.876, 13.454], [11.69, 9.672, 7.35], [1.085, 2.273, 0.312], [3.714, 3.566, 12.687], [13.476, 13.004, 8.488], [9.347, 9.336, 7.505], [8.633, 2.463, 2.776], [3.557, 9.42, 12.883], [7.723, 3.196, 13.117], [10.478, 3.027, 8.337], [5.492, 4.15, 9.087], [10.535, 11.21, 10.485], [9.908, 13.238, 7.258], [1.036, 7.037, 7.267], [2.297, 12.729, 11.155], [1.329, 6.169, 5.108], [2.329, 5.862, 10.568], [10.879, 9.675, 3.373], [9.258, 0.894, 10.352], [10.304, 6.627, 10.506], [7.077, 9.757, 10.622], [2.468, 2.841, 3.803], [6.022, 6.726, 11.809]], "Te": [[11.298, 13.746, 5.174], [10.466, 8.076, 12.507], [0.992, 10.734, 6.015], [7.725, 11.73, 4.598], [4.771, 10.415, 2.909], [11.861, 4.503, 6.891], [1.252, 9.32, 3.36], [12.664, 5.364, 10.506], [12.849, 4.389, 2.609], [11.389, 7.434, 4.501], [0.206, 11.811, 3.118], [7.561, 9.716, 0.725], [4.347, 6.421, 2.729]]}}, "run_times": ["a learned potential's quench at 0.5 K/ps in LAMMPS, 4 melts to a run, 4 runs (399 to 401 atoms): 4,553 to 5,691 s each on 4 vCPUs (AMD EPYC, Intel Xeon).", "a learned potential's quench of 6 small cells in LAMMPS (82 atoms): 196 s on 4 vCPUs (AMD EPYC).", "r²SCAN-D3 relaxation, 6 runs (78 to 82 atoms): 207 to 621 s each on 16 vCPUs (AMD EPYC, Intel Xeon).", "r²SCAN-D3 single point, 6 runs (78 to 82 atoms): 10 to 16 s each on 16 vCPUs (AMD EPYC, Intel Xeon).", "HSE06 single point, 6 runs (78 to 82 atoms): 33 to 109 s each on 16 vCPUs (AMD EPYC, Intel Xeon)."]}